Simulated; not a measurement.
{"reaction": "MoOCl3 + HI → MoOCl2I + HCl", "what": "Protolysis in the gas: the I of HI takes the place of Cl on Mo, and that leaves with its H.", "about": "One reaction of two uncharged molecules in the gas. The first is a precursor for atomic layer or chemical vapour deposition, a fragment of one or the product of its earlier exchanges, and the other a co-reactant, etchant, by-product or radical that it may meet. Such reactions run where doses overlap, and are only analogues of those on a surface. The reaction was listed by rule, so the same pair may react faster in another way, and its molecules may never have been made. Each is taken as a monomer, though some, such as BH3 and many of Al's, dimerise. Formulas show which atoms are joined, and no multiple bonds.", "method": {"program": "PySCF 2.15.1, in Gaussian basis sets with density fitting. Elements beyond Kr have scalar-relativistic core potentials, and lighter ones no relativity.", "search": "The learned potential OrbMol-v2 searched each molecule's shapes, conformers and spins. It sought the path from random guesses with the bonds half made, and by drawing the free molecules together, and followed each saddle down on both sides. Isomers of one complex are taken to interconvert freely.", "structures": "The lowest few forms of each molecule and the lowest path's saddles were relaxed in ωB97X-D3(BJ), in def2-TZVP with def2-SVP on C and H. So were that path's intermediates, and the reactants' complex and the deepest one where the potential binds them by over 34 kJ/mol, in one whole spin. That functional also gave the harmonic vibrations (by finite differences), the dipoles, the Mayer bond orders and the Hirshfeld charges, whose free atoms are spherical, spin-restricted Hartree–Fock ones.", "energies": "Single points on those structures in def2-TZVPD, with no counterpoise correction. ωB97M-V is the main method, and each molecule has the spin that is lowest in it. Open shells are unrestricted, and so is a singlet saddle, pair's complex or molecule with a partly filled d shell, where ωB97X-D3(BJ) finds that lower. Those states were tested for stability only in that functional, from which the others start. The d⁰ molecules of Cr, Ru and Os were tested too, unless a doubt says otherwise, but are taken as open shells only where all four functionals prefer that by 8 kJ/mol or more, since exact exchange favours it. Other singlet molecules are restricted and untested. r²SCAN has no exact exchange, and usually puts barriers too low. Spin–orbit coupling is left out, but for the levels of free O, OH and halogen atoms, which are from separate first-order PBE0 runs in our DFT code.", "CCSD(T)": "On restricted Hartree–Fock orbitals with a frozen core, in def2-TZVPP, plus MP2's change on going to def2-QZVPP. It isn't extrapolated to a complete basis. Transition metals' outer s and p shells, and the d shells of Ga to Br and In to I, are correlated in these valence bases with no counterpoise correction, which overbinds their saddles and complexes (by up to 26 kJ/mol, or 39%, in a few tests in MP2).", "thermal_terms": "Ideal gases at 1 bar, of rigid rotors with unscaled harmonic vibrations, each in one conformer. The entropy of modes under about 100 cm⁻¹ is damped by Grimme's formula. All the methods share these terms.", "rates": "Transition-state theory from the free reactants over each saddle, with Eckart's tunnelling. That is in series with their meeting, as hard spheres 5 Å across, and with the products' parting, by detailed balance with such a meeting (or for a single product, with its falling apart at kT/h). They're forward rates, in the limit of high pressure, with any complex in a steady state. An error of 10 kJ/mol changes one eightfold at 300 °C. The shared entropies' error can be tenfold too, and isn't in the spread."}, "known_errors": ["Against measurements on small molecules, ωB97M-V missed three of our five marks. Its reaction enthalpies are off by 7 kJ/mol on average (8%) in 27 cases with no transition metal, which passed, and by 20 (24%) in 14 with one, which missed. Its 16 rates of abstraction are off threefold on average, which passed. Its 12 other rates are off twentyfold, and their changes between like cases by 106%, which missed. The worst are its only two of transition metals: Ti(NMe2)4 with NH3 is ten million times too slow, for no known reason, and Fe(CO)4 with H2, which changes spin, 20,000 times too fast. Its 20 activation energies are off by 7 kJ/mol (42%), which missed. In that order CCSD(T), which lacks that Ti case, is off by 6%, 16%, elevenfold, eightfold and 21%. Four more cases have no calculated rate. Nearly all the rates are of silanes and germanes, and none is of Mo, W, Ru, Rh or Ir, nor of an exchange between centres, a silylation, an addition to an oxo or a transfer of O.", "In 47 random cases with a rate, most of them small, a separate search from other random starts gave one over ten times higher in 1 (2%), by 300,000 times, and over ten times lower in 2.", "DFT refines only the potential's lowest saddle for a stage, unless that fails. "], "molecules": {"MoOCl3": {"spin": "doublet", "reacting_bonds": ["Mo–Cl 2.24 Å, order 1.09"], "charges_e": ["Mo +0.76"], "dipole_D": 0.93, "symmetry_number": 1}, "HI": {"spin": "singlet", "reacting_bonds": ["H–I 1.61 Å, order 0.99"], "dipole_D": 0.51, "symmetry_number": 1}, "MoOCl2I": {"spin": "doublet", "reacting_bonds": ["Mo–I 2.56 Å, order 1.21"], "charges_e": ["Mo +0.69"], "dipole_D": 0.31, "symmetry_number": 1}, "HCl": {"spin": "singlet", "reacting_bonds": ["H–Cl 1.28 Å, order 0.99"], "dipole_D": 1.26, "symmetry_number": 1}}, "reaction_enthalpy_at_298_K_kJ_mol": {"ωB97M-V": -7.7, "PW6B95-D3(BJ)": -13.4, "PBE0-D3(BJ)": -13.3, "r²SCAN-D4": -8.6, "CCSD(T)": -17.6, "range": "9.9 kJ/mol, 82% of their mean size", "signs": "agree"}, "of_which_zero_point_kJ_mol": 2.4, "reaction_entropy_at_298_K_J_mol_K": -5.6, "ωB97M-V_reaction_free_energy_at_1_bar_kJ_mol": {"100 °C": -5.6, "200 °C": -5.0, "300 °C": -4.4, "400 °C": -3.9}, "paths": [{"whole_spin": "doublet", "tries": 240, "path": "The lowest found. A lower one may exist.", "stages": [{"saddle_between": "the reactants' complex and the products' complex, by descents in DFT", "imaginary_mode_cm-1": "642i", "enthalpy_over_the_free_reactants_at_298_K_kJ_mol": {"ωB97M-V": -1.7, "PW6B95-D3(BJ)": -9.3, "PBE0-D3(BJ)": -19.1, "r²SCAN-D4": -16.5, "CCSD(T)": -13.9, "range": "17.4 kJ/mol, 144% of their mean size", "signs": "too near zero to tell"}, "of_which_zero_point_kJ_mol": -0.1, "entropy_at_298_K_J_mol_K": -156.3, "parting": ["Mo–Cl 2.42 Å, order 0.72", "H–I 1.77 Å, order 0.63"], "forming": ["Mo–I 2.78 Å, order 0.69", "H–Cl 1.72 Å, order 0.29"], "charge_on_the_first_reactants_atoms_e": -0.14, "spin_on_them": 0.98, "structure_Å": "Mo 0.00 0.00 0.00; Cl -1.24 1.12 1.75; Cl 0.96 -1.97 -0.63; Cl -2.01 -0.62 -0.87; O 0.58 1.17 -0.97; I 1.78 0.00 2.13; H 0.28 0.86 2.50"}]}], "rates": {"°C": [100, 200, 300, 400], "log10_rate_constant_cm3_per_molecule_and_s": {"ωB97M-V": [-14.2, -14.1, -14.0, -13.8], "PW6B95-D3(BJ)": [-13.3, -13.3, -13.3, -13.3], "PBE0-D3(BJ)": [-11.9, -12.2, -12.4, -12.5], "r²SCAN-D4": [-12.2, -12.5, -12.7, -12.7], "CCSD(T)": [-12.6, -12.8, -12.9, -12.9], "range": [2.3, 1.9, 1.6, 1.3]}, "ωB97M-V_log10_chance_per_collision": [-4.6, -4.5, -4.5, -4.4], "ωB97M-V_limited_at_300_°C_by": "a saddle", "ωB97M-V_tunnelling_factor_at_the_highest_saddle": [1.2, 1.1, 1.1, 1.1]}, "run_times": ["search over shapes, conformers and spins, with the learned potential OrbMol-v2, 4 runs (2 to 5 atoms): 7 to 17 s each on 4 vCPUs (AMD EPYC, Intel Xeon).", "ωB97X-D3(BJ) relaxations and vibrations, and single points in four functionals, in PySCF, 2 runs (5 atoms): 859 to 1,686 s each on 16 vCPUs (AMD EPYC).", "ωB97X-D3(BJ) relaxations and vibrations, and single points in four functionals, in PySCF, 2 runs (2 atoms): 8 to 11 s each on 4 vCPUs (AMD EPYC).", "search for a reaction's path, with the learned potential OrbMol-v2, 2 runs (7 atoms): 195 to 280 s each on 16 vCPUs (AMD EPYC, Intel Xeon).", "ωB97X-D3(BJ) saddle search and vibrations, and single points in four functionals, in PySCF (7 atoms): 2,483 s on 8 vCPUs (AMD EPYC).", "CCSD(T) in a triple-zeta basis, and MP2 in that and a quadruple-zeta one, in PySCF, 3 runs (5 to 7 atoms): 1,049 to 4,996 s each on 16 vCPUs (AMD EPYC, Intel Xeon).", "CCSD(T) in a triple-zeta basis, and MP2 in that and a quadruple-zeta one, in PySCF, 2 runs (2 atoms): 4 to 5 s each on 4 vCPUs (AMD EPYC)."]}